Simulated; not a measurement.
{"property": "energy of slip along a plane", "host": "TiN", "host_structure": "rock-salt", "slip": "slip by 1/2[1 1 0] on (0 0 1)", "series": ["The slip by 1/2[1 1 0] on (0 0 1) in rock-salt crystals", "Slip in rock-salt TiN"], "definition": "It's the generalised stacking-fault energy: the excess over the perfect crystal, for each unit of area, as the crystal above a plane slips on that below. Its highest value is the unstable fault energy, and isn't a dislocation's Peierls barrier. On the straight path the atoms and the cell relax only along the normal. Its second half mirrors its first. No atom relaxes along the vector, and the plane keeps its smallest cell, so a lower route may exist.", "method": "r²SCAN, with plane waves and PAW, in a leaning periodic cell of 20 atoms with no vacuum, and one slip plane in its 21 Å. The learned potential PET-MAD mapped 121 shifts, up to 1.1 Å to either side of the straight path. It found no route over 4% lower, and r²SCAN's top fell by under 2% when it was shaken and freed sideways. The plane waves faded out smoothly about a cutoff of 510 eV, with Gaussian smearing of 0.2 eV, and energies are taken to zero width. It was relaxed on 11×11×2 (generalised) k-points, and its energy is on 19×19×2 (generalised). The DFT code's search for lower electronic states ran on each final structure, and included magnetic ones. PBEsol, RPBE and LDA repeated the highest points as single points on r²SCAN's structures, at 480, 480 and 480 eV. The structures were scaled by 0.993 for PBEsol, 1.010 for RPBE and 0.986 for LDA, which brings the pure host to that functional's own volume. There is no spin–orbit coupling, and no vibration or temperature. Neighbours are listed out to 2.58 Å, or to 1.22 times the nearest one's distance if that is more.", "known_errors": "The energy of slip hasn't been checked against measurements. Cells half as long again moved six curves' tops by 0.3% on average. A search on a wider grid, with about four times the points, found no lower unbroken path for any of 20 curves drawn at random.", "geometry_r2SCAN": {"vector_in_the_printed_cells_ang": [0.0, 2.993, 0.0], "its_length_ang": 2.993, "gap_between_the_atomic_planes_ang": 2.116}, "straight_path": {"highest_energy_mJ_per_m2": {"r2SCAN": 2549, "PBEsol": 2520, "RPBE": 2074, "LDA": 2722}, "agreement": "The methods agree on the sign. They span 648, or 26% of their mean size.", "its_share_of_the_vector": 0.5, "steepest_slope_r2SCAN_GPa": 34.77, "curve_r2SCAN": {"share_of_the_vector": [0.1, 0.2, 0.3, 0.4, 0.5], "energy_mJ_per_m2": [368, 1284, 2163, 2485, 2549], "restoring_stress_GPa": [23.5, 34.77, 19.88, 5.23, 0.0], "expansion_along_the_normal_ang": [0.01, 0.07, 0.33, 0.62, 0.71], "shortest_distance_across_the_plane_ang": ["Ti–N 2.16", "N–Ti 2.30", "N–Ti 2.67", "N–Ti 3.05", "N–N 3.17"]}, "at_the_highest_point_r2SCAN": {"on_the_coarser_mesh_mJ_per_m2": 2528, "nearest_inequivalent_atoms": [{"element": "Ti", "height_ang": -1.56, "neighbours_ang": "1 N at 2.011, 4 N at 2.119", "bader_charge_e": 1.82}, {"element": "N", "height_ang": -1.45, "neighbours_ang": "4 Ti at 2.119, 1 Ti at 2.144", "bader_charge_e": -1.77}, {"element": "N", "height_ang": 1.34, "neighbours_ang": "4 Ti at 2.119, 1 Ti at 2.144", "bader_charge_e": -1.77}, {"element": "Ti", "height_ang": 1.45, "neighbours_ang": "1 N at 2.011, 4 N at 2.119", "bader_charge_e": 1.82}, {"element": "N", "height_ang": 3.46, "neighbours_ang": "1 Ti at 2.011, 4 Ti at 2.116, 1 Ti at 2.125", "bader_charge_e": -1.83}, {"element": "Ti", "height_ang": 3.48, "neighbours_ang": "5 N at 2.116, 1 N at 2.144", "bader_charge_e": 1.79}], "cell_ang": [[2.993, 0.0, 0.0], [0.0, 2.993, 0.0], [0.0, -1.496, 21.872]], "atoms_ang": ["Ti 1.496 1.496 0.769", "N 0.000 0.000 0.762", "Ti 0.000 0.000 2.873", "N 1.496 1.496 2.889", "Ti 1.496 1.496 5.003", "N 0.000 0.000 4.989", "Ti 0.000 0.000 7.106", "N 1.496 1.496 7.128", "Ti 1.496 1.496 9.139", "N 0.000 0.000 9.250", "Ti 0.000 1.496 12.151", "N 1.496 0.000 12.039", "Ti 1.496 0.000 14.183", "N 0.000 1.496 14.162", "Ti 0.000 1.496 16.286", "N 1.496 0.000 16.300", "Ti 1.496 0.000 18.417", "N 0.000 1.496 18.400", "Ti 0.000 1.496 20.520", "N 1.496 0.000 20.527"]}}, "perfect_crystal_r2SCAN": {"space_group": "Fm-3m (225)", "unstrained_cell_to_which_the_indices_refer": {"a_ang": 4.232, "b_ang": 4.232, "c_ang": 4.232, "alpha": 90.0, "beta": 90.0, "gamma": 90.0}, "bulk_modulus_at_fixed_shape_and_sites_GPa": 296, "atoms": [{"element": "Ti", "neighbours_ang": "6 N at 2.116", "bader_charge_e": 1.83}, {"element": "N", "neighbours_ang": "6 Ti at 2.116", "bader_charge_e": -1.83}]}, "run_times": ["r²SCAN relaxation of the perfect crystal, in the DFT code (2 atoms): 21 s on 8 vCPUs (AMD EPYC).", "a search of paths of slip on the learned potential PET-MAD (12 atoms): 19 s on 16 vCPUs (Intel Xeon).", "r²SCAN single points of the perfect crystal, in the DFT code (20 atoms): 72 s on 8 vCPUs (AMD EPYC).", "r²SCAN relaxations and single points along a slip, in the DFT code, 2 runs (20 atoms): 248 to 539 s each on 16 vCPUs (AMD EPYC).", "PBEsol search for the perfect crystal's volume, in the DFT code (2 atoms): 8 s on 8 vCPUs (AMD EPYC).", "PBEsol single points on r²SCAN's structures, in the DFT code (20 atoms): 63 s on 16 vCPUs (AMD EPYC).", "RPBE search for the perfect crystal's volume, in the DFT code (2 atoms): 6 s on 8 vCPUs (AMD EPYC).", "RPBE single points on r²SCAN's structures, in the DFT code (20 atoms): 65 s on 16 vCPUs (AMD EPYC).", "LDA search for the perfect crystal's volume, in the DFT code (2 atoms): 5 s on 8 vCPUs (AMD EPYC).", "LDA single points on r²SCAN's structures, in the DFT code (20 atoms): 51 s on 16 vCPUs (AMD EPYC)."]}